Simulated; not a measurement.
{"material": "Fm-3m TaN(100) on P-62m CaAgAs(10-10)", "family": "metals on semiconductors and insulators", "design": {"substrate": "CaAgAs", "film": "TaN Fm-3m", "fit": 1}, "method": "One abrupt interface between two stoichiometric slabs in vacuum, at 0 K, with the film strained to the substrate. Indices are on the axes of each space group's standard setting. Each crystal was relaxed beforehand in r²SCAN+rVV10 in VASP. The learned potential PET-MAD ranked its faces and endings, and with D3 chose the arrangement, and but for magnetic metals and some other magnets set the film's thinning and inner displacements and each slab's far face, which DFT holds as they are. r²SCAN+rVV10 in our DFT code (PAW, 480 eV, dipole correction) relaxed up to 6 Å on each side of the interface, and the same atoms of each slab alone, for up to three pairs of endings. The values are those of the pair with the highest work of separation less the cost of its two cuts, which is the potential's less what the bare slabs gain in DFT. Band edges are those of the unstrained bulk crystals in HSE06, plus any spin–orbit shift, lined up by the atoms' potentials in each slab's middle, and followed to the interface along any field there. The spin–orbit shifts of CaAgAs are HSE06's own, on that build. They're how far the whole zone's edges move, against the mean potential, when the coupling is turned on.", "check_against_measurements": {"summary": "The barriers were compared with published measurements on 249 pairs, whatever face was measured and with a pair's two barriers related by its measured gap, and were 0.45 eV off for electrons and 0.53 for holes (root mean square), with the largest misses on wide gaps. Their differences between two substrates under one metal beat predicting none, though for electrons only narrowly without the gaps of over 5 eV, but those between two metals on one substrate didn't: they were 0.44 eV off against 0.38, though 70% of those measured at 0.2 eV or more had the right sign. The works were compared with those of 62 pairs, mostly from liquid drops on ceramics or glass and then raised by 28% (the median by which the solid metals' calculated surface energies exceed their liquids' measured surface tensions), and were 0.76 J/m² too high on average, most of all on nitrides, SiC and diamond, and their differences were worse than predicting none (1.04 against 0.54 J/m²). The dipole is unchecked. Where two metals' barriers were calculated to differ by 0.65 eV or more, the measured difference was typically a third of that, so a ranking of metals is the calculation's, and may not hold in real contacts. The 25 electron barriers that were calculated at 0.6 eV or less, with 1.5 eV or more for holes, were 0.5 eV too low on average. About a fifth of the library was added after this comparison: most of its magnets, ordered alloys and semimetals, every crystal of over 24 atoms, and those with Pr, Nd or a noble gas. Eleven electron barriers with those metals, seven of them Cr's, were then 0.77 eV off, or 0.43 without Cr on BN, which was 2.2 eV too low. Three more were stopped unfinished.", "properties": {"electron barrier": {"bar": "missed, with an error in a change of substrate of 0.63 eV, against a bar of 0.40 and 1.31 for predicting no change", "least_change_taken_as_resolved": "0.65 eV"}, "hole barrier": {"bar": "missed, with an error in a change of substrate of 0.80 eV, against a bar of 0.40 and 1.71 for predicting no change", "least_change_taken_as_resolved": "0.8 eV"}}, "failed": {"a barrier's change between two metals on one substrate": "an error of 0.44 eV, against a bar of 0.40 and 0.38 for predicting no change", "work of separation": "an error in a change of 1.04 J/m², against a bar of 0.45 and 0.54 for predicting no change"}}, "known_limit": "Against measurements of liquid metals on crystals with a gap, this method's works of separation did worse than predicting no change. They are those of ideal, clean faces, and can be many times the measured ones, above all on diamond, SiC and nitrides.", "warnings": ["Nothing tests how far the two crystals would react in time, or whether this interface could be grown. Other faces, endings or oxygen contents can give very different values."], "caution": "Some of these results are doubtful; see the notes after them.", "substrate": {"formula": "CaAgAs", "space_group": "P-62m", "lattice_lengths_A": [7.18, 7.18, 4.264], "face": "(10-10)", "cells_in_the_ending": 1, "outer_planes_before_relaxing": "Ag, As at 0.5 Å, Ca at 1.0 Å, Ca at 2.1 Å", "on_the_relaxed_bare_face": "each element's outermost atom lies at a depth of 0.0 Å for Ag, 0.3 Å for As and 0.6 Å for Ca", "hse06_gap_eV": 0.06, "r2scan_rvv10_gap_without_spin_orbit_coupling_eV": 0.1, "spin_orbit_coupling_included": true, "bare_ionisation_energy_eV": 3.73, "bare_electron_affinity_eV": 3.67}, "film": {"formula": "TaN", "space_group": "Fm-3m", "lattice_lengths_A": [4.389, 4.389, 4.389], "face": "(100)", "cells_in_the_ending": 1, "outer_planes_before_relaxing": "TaN, TaN at 2.2 Å", "on_the_relaxed_bare_face": "each element's outermost atom lies at a depth of 0.0 Å for N and 0.4 Å for Ta", "note": "The lattice lengths are the unstrained crystal's, and the bare levels the strained film's.", "bare_work_function_eV": 3.16}, "fit": "10 cells of TaN(100) on 3 of CaAgAs(10-10), with [001] along [0001], in 91.9 Å² and 228 atoms; the film is strained by −1.8% and −2.8% in the plane and +1.4% along its normal", "values": {"electron_barrier_eV": 0.16, "hole_barrier_eV": -0.1, "work_of_separation_J_per_m2": 1.51, "shortest_distance_across_A": 2.67, "interface_dipole_eV": -0.67}, "standard_errors": {"work_of_separation_J_per_m2": 0.07, "electron_barrier_eV": 0.21, "hole_barrier_eV": 0.21, "interface_dipole_eV": 0.33, "shortest_distance_across_A": 0.09}, "definitions": {"electron_barrier_eV": "The substrate's conduction edge less the Fermi level.", "hole_barrier_eV": "The Fermi level less the substrate's valence edge.", "work_of_separation_J_per_m2": "The energy to part the interface into two relaxed slabs, with the film still strained.", "shortest_distance_across_A": "The shortest distance between an atom of the substrate and one of the film.", "interface_dipole_eV": "How far joining raises the film's levels against the substrate's, from where a common vacuum level puts them.", "standard_errors": "Rough allowances for tied endings, a field in a slab, charge in r²SCAN's bands or a semimetal's gap on the k-mesh. They aren't statistical, and leave out the method's own error."}, "search": ["the learned potential PET-MAD, with D3's dispersion, relaxed 30 placings of 3 pairs of endings, and has a work of separation of 1.18 J/m² for this one", "CaAgAs ends, before relaxing and in one cell of its face, in Ag, As at 0.5 Å, Ca at 1.0 Å, Ca at 2.1 Å", "TaN ends, before relaxing and in one cell of its face, in TaN, TaN at 2.2 Å"], "other_endings": ["in the same DFT with CaAgAs ending in CaAgAs, Ag at 1.6 Å, As at 2.1 Å, Ca at 2.6 Å, which ranks 0.14 J/m² behind: electron barrier 0.03 eV, hole barrier 0.03 eV, dipole −0.15 eV and work of separation 1.37 J/m², with a bare ionisation energy of 3.34 eV for CaAgAs and N–Ca nearest across (its joined cell's furthest atom, of N, moved 0.52 Å; less sure, for charge in r²SCAN's own bands and an unsettled relaxation)", "in the same DFT with CaAgAs ending in Ca, As at 0.5 Å, Ag at 1.0 Å, CaAgAs at 2.6 Å, which ranks 0.31 J/m² behind: electron barrier 0.29 eV, hole barrier −0.23 eV, dipole +0.32 eV and work of separation 1.20 J/m², with a bare ionisation energy of 2.61 eV for CaAgAs and N–Ca nearest across (its joined cell's furthest atom, of Ta, moved 0.52 Å; less sure, for charge in r²SCAN's own bands, a negative barrier and an unsettled relaxation)", "another pair of endings ties with the first, in this ranking or in the potential's alone, so its values could have come first"], "bonding": "shortest distance across 2.67 Å (N–Ag, the film's atom first); contacts within 1.17 times their covalent radii and 0.7 Å of both atoms' shortest: Ta–Ag 5.4 per nm² at 2.73–3.02 Å, Ta–As 5.4 per nm² at 2.78–2.98 Å, Ta–Ca 5.4 per nm² at 3.41–3.55 Å", "structure": {"cell_A": [[4.264, 0.0, 0.0], [0.0, 21.541, 0.0], [0.0, 0.0, 50.4]], "symbols": "Ca Ag As Ag As Ca Ca As Ag Ca Ag As Ag As Ca Ca As Ag Ca Ag As Ag As Ca Ca As Ag Ca Ag As Ag As Ca Ca As Ag Ca Ag As Ag As Ca Ca As Ag Ca Ag As Ag As Ca Ca As Ag Ca Ag As Ag As Ca Ca As Ag Ca Ag As Ag As Ca Ca As Ag Ca Ag As Ag As Ca Ca As Ag Ca Ag As Ag As Ca Ca As Ag Ca Ag As Ag As Ca Ca As Ag Ca Ag As Ag As Ca Ca As Ag Ta N Ta N Ta N Ta N Ta N Ta N Ta N Ta N Ta N Ta N Ta N Ta N Ta N Ta N Ta N Ta N Ta N Ta N Ta N Ta N Ta N Ta N Ta N Ta N Ta N Ta N Ta N Ta N Ta N Ta N Ta N Ta N Ta N Ta N Ta N Ta N Ta N Ta N Ta N Ta N Ta N Ta N Ta N Ta N Ta N Ta N Ta N Ta N Ta N Ta N Ta N Ta N Ta N Ta N Ta N Ta N Ta N Ta N Ta N Ta N", "substrate_atoms": 108, "positions_from_the_learned_potential_A": [[4.26, 2.9, 6.81], [2.13, 5.59, 6.98], [0.0, 7.19, 6.73], [2.13, 0.9, 8.27], [2.13, 3.57, 8.73], [4.26, 5.73, 9.33], [4.26, 2.07, 10.37], [2.13, 7.18, 10.89], [2.13, 4.49, 11.38], [0.0, 6.56, 12.93], [2.13, 1.8, 12.93], [0.0, 3.59, 12.93], [2.13, 4.49, 14.48], [2.13, 0.0, 15.0], [0.0, 2.1, 15.5], [0.0, 5.69, 16.58], [2.13, 3.59, 17.08], [2.13, 0.9, 17.6], [0.0, 2.97, 19.15], [2.13, 5.39, 19.15], [0.0, 7.18, 19.15], [2.13, 0.9, 20.7], [2.13, 3.59, 21.22], [0.0, 5.69, 21.72], [0.0, 2.1, 22.79], [2.13, 7.18, 23.29], [2.13, 4.49, 23.82], [4.26, 6.57, 25.33], [2.18, 1.81, 25.34], [0.04, 3.59, 25.34], [2.2, 4.49, 26.87], [2.2, 21.47, 27.39], [0.14, 2.15, 27.89], [4.22, 5.67, 29.03], [2.26, 3.57, 29.42], [2.31, 0.9, 29.76], [4.26, 10.08, 6.81], [2.13, 12.77, 6.98], [0.0, 14.37, 6.73], [2.13, 8.08, 8.27], [2.13, 10.75, 8.73], [4.26, 12.91, 9.33], [4.26, 9.25, 10.37], [2.13, 14.36, 10.89], [2.13, 11.67, 11.38], [0.0, 13.74, 12.93], [2.13, 8.98, 12.93], [0.0, 10.77, 12.93], [2.13, 11.67, 14.48], [2.13, 7.18, 15.0], [0.0, 9.28, 15.5], [0.0, 12.88, 16.58], [2.13, 10.77, 17.08], [2.13, 8.08, 17.6], [0.0, 10.15, 19.15], [2.13, 12.57, 19.15], [0.0, 14.36, 19.15], [2.13, 8.08, 20.7], [2.13, 10.77, 21.22], [0.0, 12.88, 21.72], [0.0, 9.28, 22.79], [2.13, 14.36, 23.29], [2.13, 11.67, 23.82], [4.25, 13.75, 25.34], [2.12, 9.02, 25.33], [4.25, 10.79, 25.34], [2.1, 11.68, 26.89], [2.08, 7.16, 27.33], [4.25, 9.37, 27.89], [4.26, 12.85, 29.11], [2.12, 10.82, 29.5], [2.2, 8.13, 29.68], [4.26, 17.26, 6.81], [2.13, 19.95, 6.98], [0.0, 0.01, 6.73], [2.13, 15.26, 8.27], [2.13, 17.93, 8.73], [4.26, 20.09, 9.33], [4.26, 16.43, 10.37], [2.13, 21.54, 10.89], [2.13, 18.85, 11.38], [0.0, 20.92, 12.93], [2.13, 16.16, 12.93], [0.0, 17.95, 12.93], [2.13, 18.85, 14.48], [2.13, 14.36, 15.0], [0.0, 16.47, 15.5], [0.0, 20.06, 16.58], [2.13, 17.95, 17.08], [2.13, 15.26, 17.6], [0.0, 17.33, 19.15], [2.13, 19.75, 19.15], [0.0, 21.54, 19.15], [2.13, 15.26, 20.7], [2.13, 17.95, 21.22], [0.0, 20.06, 21.72], [0.0, 16.47, 22.79], [2.13, 21.54, 23.29], [2.13, 18.85, 23.82], [0.03, 20.92, 25.36], [2.1, 16.2, 25.33], [4.24, 17.96, 25.35], [2.09, 18.83, 26.93], [2.12, 14.32, 27.33], [4.15, 16.5, 27.9], [0.04, 20.01, 29.16], [2.01, 17.89, 29.51], [1.89, 15.21, 29.73], [3.04, 14.29, 43.29], [0.91, 14.29, 43.67], [0.92, 14.3, 41.36], [3.05, 14.3, 41.08], [3.04, 14.29, 38.81], [0.9, 14.3, 39.1], [0.89, 14.22, 36.84], [3.02, 14.37, 36.51], [3.02, 14.36, 34.3], [0.89, 14.21, 34.57], [0.89, 14.3, 32.28], [3.03, 14.26, 32.04], [3.04, 18.6, 43.29], [0.91, 18.6, 43.67], [0.92, 18.61, 41.36], [3.05, 18.61, 41.08], [3.04, 18.6, 38.81], [0.9, 18.6, 39.1], [0.89, 18.53, 36.84], [3.02, 18.68, 36.53], [3.02, 18.67, 34.32], [0.88, 18.52, 34.58], [1.0, 18.57, 32.25], [3.13, 18.64, 32.11], [0.91, 16.44, 43.29], [3.04, 16.44, 43.67], [3.05, 16.45, 41.36], [0.92, 16.46, 41.08], [0.9, 16.45, 38.81], [3.03, 16.45, 39.1], [3.02, 16.52, 36.84], [0.89, 16.36, 36.53], [0.89, 16.37, 34.33], [3.02, 16.52, 34.57], [2.95, 16.48, 32.29], [0.8, 16.45, 32.13], [3.04, 1.36, 43.29], [0.91, 1.37, 43.67], [0.92, 1.38, 41.36], [3.05, 1.38, 41.08], [3.04, 1.37, 38.81], [0.9, 1.37, 39.1], [0.9, 1.29, 36.85], [3.03, 1.45, 36.52], [3.03, 1.44, 34.33], [0.9, 1.28, 34.58], [0.88, 1.34, 32.32], [3.03, 1.4, 32.09], [0.91, 20.75, 43.29], [3.04, 20.75, 43.67], [3.05, 20.76, 41.36], [0.92, 20.76, 41.08], [0.9, 20.76, 38.81], [3.03, 20.76, 39.1], [3.03, 20.82, 36.84], [0.89, 20.67, 36.51], [0.9, 20.68, 34.29], [3.03, 20.83, 34.58], [2.98, 20.8, 32.32], [0.84, 20.73, 31.99], [3.04, 5.67, 43.29], [0.91, 5.67, 43.67], [0.92, 5.68, 41.36], [3.05, 5.68, 41.08], [3.04, 5.68, 38.81], [0.9, 5.68, 39.1], [0.92, 5.61, 36.85], [3.05, 5.76, 36.52], [3.06, 5.74, 34.32], [0.92, 5.59, 34.59], [0.99, 5.67, 32.36], [3.12, 5.67, 32.03], [0.91, 3.52, 43.29], [3.04, 3.52, 43.67], [3.05, 3.53, 41.36], [0.92, 3.53, 41.08], [0.9, 3.52, 38.81], [3.03, 3.52, 39.1], [3.04, 3.6, 36.84], [0.91, 3.44, 36.53], [0.92, 3.45, 34.32], [3.05, 3.6, 34.58], [2.97, 3.56, 32.21], [0.83, 3.51, 32.11], [3.04, 9.98, 43.29], [0.91, 9.98, 43.67], [0.92, 9.99, 41.36], [3.05, 9.99, 41.08], [3.04, 9.99, 38.81], [0.9, 9.99, 39.1], [0.92, 9.92, 36.84], [3.05, 10.07, 36.53], [3.06, 10.06, 34.32], [0.92, 9.91, 34.57], [1.01, 9.99, 32.25], [3.16, 9.92, 32.15], [0.91, 7.83, 43.29], [3.04, 7.83, 43.67], [3.05, 7.84, 41.36], [0.92, 7.84, 41.08], [0.9, 7.83, 38.81], [3.03, 7.83, 39.1], [3.05, 7.91, 36.84], [0.92, 7.75, 36.53], [0.93, 7.76, 34.33], [3.06, 7.92, 34.6], [3.1, 7.79, 32.32], [0.95, 7.81, 32.05], [0.91, 12.13, 43.29], [3.04, 12.14, 43.67], [3.05, 12.15, 41.36], [0.92, 12.15, 41.08], [0.9, 12.14, 38.81], [3.03, 12.14, 39.1], [3.03, 12.21, 36.83], [0.9, 12.06, 36.5], [0.9, 12.07, 34.28], [3.03, 12.23, 34.57], [2.93, 12.06, 32.24], [0.79, 12.16, 32.03]], "relaxed_positions_A": [[4.26, 2.9, 6.81], [2.13, 5.59, 6.98], [0.0, 7.19, 6.73], [2.13, 0.9, 8.27], [2.13, 3.57, 8.73], [4.26, 5.73, 9.33], [4.26, 2.07, 10.37], [2.13, 7.18, 10.89], [2.13, 4.49, 11.38], [0.0, 6.56, 12.93], [2.13, 1.8, 12.93], [0.0, 3.59, 12.93], [2.13, 4.49, 14.48], [2.13, 0.0, 15.0], [0.0, 2.1, 15.5], [0.0, 5.69, 16.58], [2.13, 3.59, 17.08], [2.13, 0.9, 17.6], [0.0, 2.97, 19.15], [2.13, 5.39, 19.15], [0.0, 7.18, 19.15], [2.13, 0.9, 20.7], [2.13, 3.59, 21.22], [0.0, 5.69, 21.72], [0.0, 2.1, 22.79], [2.13, 7.18, 23.29], [2.13, 4.49, 23.82], [4.23, 6.55, 25.36], [2.16, 1.8, 25.38], [0.02, 3.58, 25.38], [2.15, 4.49, 26.93], [2.22, 21.52, 27.41], [0.06, 2.15, 27.99], [4.14, 5.71, 29.14], [2.16, 3.59, 29.59], [2.12, 0.88, 29.86], [4.26, 10.08, 6.81], [2.13, 12.77, 6.98], [0.0, 14.37, 6.73], [2.13, 8.08, 8.27], [2.13, 10.75, 8.73], [4.26, 12.91, 9.33], [4.26, 9.25, 10.37], [2.13, 14.36, 10.89], [2.13, 11.67, 11.38], [0.0, 13.74, 12.93], [2.13, 8.98, 12.93], [0.0, 10.77, 12.93], [2.13, 11.67, 14.48], [2.13, 7.18, 15.0], [0.0, 9.28, 15.5], [0.0, 12.88, 16.58], [2.13, 10.77, 17.08], [2.13, 8.08, 17.6], [0.0, 10.15, 19.15], [2.13, 12.57, 19.15], [0.0, 14.36, 19.15], [2.13, 8.08, 20.7], [2.13, 10.77, 21.22], [0.0, 12.88, 21.72], [0.0, 9.28, 22.79], [2.13, 14.36, 23.29], [2.13, 11.67, 23.82], [4.27, 13.73, 25.33], [2.11, 8.99, 25.36], [4.25, 10.77, 25.38], [2.11, 11.64, 26.91], [2.04, 7.17, 27.36], [4.24, 9.31, 27.97], [4.28, 12.82, 29.05], [2.13, 10.78, 29.61], [2.23, 8.06, 29.78], [4.26, 17.26, 6.81], [2.13, 19.95, 6.98], [0.0, 0.01, 6.73], [2.13, 15.26, 8.27], [2.13, 17.93, 8.73], [4.26, 20.09, 9.33], [4.26, 16.43, 10.37], [2.13, 21.54, 10.89], [2.13, 18.85, 11.38], [0.0, 20.92, 12.93], [2.13, 16.16, 12.93], [0.0, 17.95, 12.93], [2.13, 18.85, 14.48], [2.13, 14.36, 15.0], [0.0, 16.47, 15.5], [0.0, 20.06, 16.58], [2.13, 17.95, 17.08], [2.13, 15.26, 17.6], [0.0, 17.33, 19.15], [2.13, 19.75, 19.15], [0.0, 21.54, 19.15], [2.13, 15.26, 20.7], [2.13, 17.95, 21.22], [0.0, 20.06, 21.72], [0.0, 16.47, 22.79], [2.13, 21.54, 23.29], [2.13, 18.85, 23.82], [0.04, 20.92, 25.4], [2.12, 16.2, 25.34], [4.26, 17.96, 25.38], [2.13, 18.88, 26.96], [2.15, 14.32, 27.29], [4.18, 16.52, 27.95], [0.07, 20.13, 29.32], [2.04, 17.92, 29.66], [1.93, 15.17, 29.64], [3.03, 14.26, 43.48], [0.89, 14.26, 43.86], [0.9, 14.27, 41.54], [3.03, 14.27, 41.27], [3.02, 14.26, 39.0], [0.89, 14.26, 39.29], [0.89, 14.26, 37.02], [3.02, 14.27, 36.73], [2.98, 14.28, 34.24], [0.88, 14.27, 34.9], [0.82, 14.33, 32.08], [2.97, 14.25, 32.01], [3.03, 18.56, 43.48], [0.89, 18.57, 43.86], [0.9, 18.58, 41.54], [3.03, 18.58, 41.27], [3.02, 18.57, 39.0], [0.89, 18.57, 39.29], [0.87, 18.55, 37.03], [3.01, 18.55, 36.69], [2.97, 18.42, 34.38], [0.84, 18.52, 34.63], [0.95, 18.49, 32.26], [3.08, 18.69, 32.31], [0.89, 16.41, 43.48], [3.03, 16.41, 43.86], [3.03, 16.42, 41.54], [0.9, 16.42, 41.27], [0.89, 16.42, 39.0], [3.02, 16.42, 39.29], [3.03, 16.4, 37.03], [0.9, 16.42, 36.68], [0.89, 16.31, 34.27], [3.03, 16.34, 34.86], [2.82, 16.52, 31.98], [0.66, 16.42, 32.07], [3.03, 1.33, 43.48], [0.89, 1.33, 43.86], [0.9, 1.34, 41.54], [3.03, 1.34, 41.27], [3.02, 1.34, 39.0], [0.89, 1.34, 39.29], [0.89, 1.31, 37.04], [3.02, 1.33, 36.71], [3.01, 1.21, 34.46], [0.88, 1.39, 34.71], [0.86, 1.22, 32.4], [3.01, 1.48, 32.3], [0.89, 20.72, 43.48], [3.03, 20.72, 43.86], [3.03, 20.73, 41.54], [0.9, 20.73, 41.27], [0.89, 20.72, 39.0], [3.02, 20.72, 39.29], [3.03, 20.7, 37.03], [0.9, 20.7, 36.67], [0.89, 20.74, 34.39], [3.03, 20.59, 34.77], [2.86, 20.86, 32.34], [0.74, 20.63, 32.16], [3.03, 5.64, 43.48], [0.89, 5.64, 43.86], [0.9, 5.65, 41.54], [3.03, 5.65, 41.27], [3.02, 5.65, 39.0], [0.89, 5.65, 39.29], [0.88, 5.67, 37.06], [3.01, 5.67, 36.66], [3.01, 5.67, 34.4], [0.87, 5.66, 34.78], [1.0, 5.64, 32.51], [3.14, 5.67, 32.01], [0.89, 3.49, 43.48], [3.03, 3.49, 43.86], [3.03, 3.5, 41.54], [0.9, 3.5, 41.27], [0.89, 3.49, 39.0], [3.02, 3.49, 39.29], [3.02, 3.51, 37.03], [0.89, 3.49, 36.73], [0.89, 3.57, 34.49], [3.02, 3.44, 34.65], [2.96, 3.62, 32.24], [0.84, 3.44, 32.37], [3.03, 9.95, 43.48], [0.89, 9.95, 43.86], [0.9, 9.96, 41.54], [3.03, 9.96, 41.27], [3.02, 9.95, 39.0], [0.89, 9.95, 39.29], [0.9, 10.0, 37.04], [3.03, 9.98, 36.66], [3.03, 10.19, 34.36], [0.9, 9.98, 34.57], [0.95, 10.08, 32.26], [3.09, 9.83, 32.29], [0.89, 7.79, 43.48], [3.03, 7.8, 43.86], [3.03, 7.81, 41.54], [0.9, 7.81, 41.27], [0.89, 7.8, 39.0], [3.02, 7.8, 39.29], [3.02, 7.83, 37.02], [0.89, 7.84, 36.71], [0.92, 7.75, 34.48], [3.04, 7.92, 34.68], [3.07, 7.68, 32.35], [0.93, 7.87, 32.3], [0.89, 12.1, 43.48], [3.03, 12.1, 43.86], [3.03, 12.11, 41.54], [0.9, 12.11, 41.27], [0.89, 12.11, 39.0], [3.02, 12.11, 39.29], [3.04, 12.14, 37.03], [0.91, 12.11, 36.65], [0.9, 12.23, 34.25], [3.03, 12.23, 34.86], [2.85, 12.01, 32.04], [0.7, 12.21, 31.97]], "largest_force_eV_per_A": 0.19}, "notes_on_the_results": {"warnings": ["The Fermi level has reached r²SCAN's own valence band, whose carriers hold it back, so the barriers are less sure. The edges are read just behind the relaxed atoms.", "A negative barrier's size isn't reliable, since the edges were corrected after the charge had settled, and the k-mesh misses the band's extremum. It means that there is little or no barrier, and that the other is about the gap.", "Relaxation hadn't settled in the joined cell (0.19 eV/Å).", "The comparison with measurements had no search of the whole zone, and took every spin–orbit shift from r²SCAN, so it doesn't test how the edges of CaAgAs are found here."]}, "run_times": ["structure search with the learned potential PET-MAD and D3 (228 atoms): 302 s on 16 vCPUs (AMD EPYC).", "r²SCAN+rVV10 potentials and edges of a bulk crystal in our DFT code (9 atoms): 6 s on 16 vCPUs (AMD EPYC).", "HSE06 band edges of a bulk crystal in our DFT code (9 atoms): 12 s on 16 vCPUs (AMD EPYC).", "r²SCAN+rVV10 relaxation of a slab in our DFT code, 13 runs (108 to 228 atoms): 286 to 6,093 s each on 16 vCPUs (AMD EPYC, Intel Xeon).", "r²SCAN+rVV10 single point of a slab in our DFT code, 3 runs (228 atoms): 493 to 668 s each on 60 vCPUs (AMD EPYC, Intel Xeon).", "r²SCAN+rVV10 single point of a slab in our DFT code, 4 runs (108 to 120 atoms): 186 to 340 s each on 16 vCPUs (AMD EPYC, Intel Xeon).", "HSE06 band edges of CaAgAs, at listed points and over the zone, in our DFT code (9 atoms): 65 s on 16 vCPUs (Intel Xeon).", "HSE06 band edges of CaAgAs over the zone, without and with spin–orbit coupling, each started from r²SCAN, in our DFT code (9 atoms): 1,268 s on 16 vCPUs (Intel Xeon)."]}